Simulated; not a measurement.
{"formula": "Pd6AgSb", "space_group": "P4/mmm", "property": "orbital make-up of the electronic states", "method": {"name": "r²SCAN, with Löwdin's projections of the states", "program": "our DFT code", "known_error": "In our tests on 61 crystals, our DFT code and VASP agreed within 0.05 eV on a centre and 1 point on a share nine times in ten, but another choice of orbitals often changes a share by 10 to 60% of itself, and typically moves a centre by 0.1 eV, or by 0.3 for an early metal's d and 0.7 for a metal's p."}, "notes": ["Our DFT code projects the states on free atoms' orbitals, made orthogonal by Löwdin's method, and our own script averages over energy, so counts and shares are approximate.", "A shell's centre is the mean energy of the middle 80% of its filled states, over all its element's atoms, and its marks are the means around their 10% and 90% points. Its count includes its share of the bonds, so a formally empty shell has one too.", "Energies are from the Fermi level, and states are counted down to −12 eV, or −17 for Sb 5s and Sb 5p. A shell may have gaps between its marks, so its centre is a mean and needn't be a level. Weight in a distant band can pull a mark far out, and the centre too.", "Densities of states are of both spins, and are converged to about 5%, except beside narrow peaks and in dips. Those at the Fermi level are averaged over about 0.1 eV, so beside a steep edge they take in its tail.", "The rest of the states lies in shells that aren't named, such as most elements' outer s, or in no orbital, as between the atoms. Most metals' empty p shells aren't projected on, so their neighbours' counts and shares take in part of that weight.", "These states are calculated without spin–orbit coupling, which would split Sb 5p."], "values": {"filled_shells": {"Pd 4d": {"electrons_per_atom": 9.4, "centre_eV": -2.49, "lower_mark_eV": -4.6, "upper_mark_eV": -0.7}, "Ag 4d": {"electrons_per_atom": 9.8, "centre_eV": -4.31, "lower_mark_eV": -5.3, "upper_mark_eV": -2.1}, "Sb 5s": {"electrons_per_atom": 1.6, "centre_eV": -9.88, "lower_mark_eV": -11.2, "upper_mark_eV": -1.4}, "Sb 5p": {"electrons_per_atom": 3.0, "centre_eV": -4.89, "lower_mark_eV": -6.2, "upper_mark_eV": -1.8}}, "states_at_the_fermi_level_per_eV_per_atom": 0.72, "mean_states_per_eV_per_atom_in_ranges_from_the_fermi_level": {"−1.5 to 0 eV": 1.49, "−0.3 to 0 eV": 0.99, "0 to 0.3 eV": 0.49, "0 to 1.5 eV": 0.35}, "shares_at_the_fermi_level_percent": {"Pd 4d": 75, "Sb 5p": 4, "Sb 5s": 3, "Ag 4d": 2, "the rest": 16}, "states_at_the_fermi_level_per_eV_per_atom_of_its_element": {"Pd 4d": 0.72, "Ag 4d": 0.13, "Sb 5s": 0.15, "Sb 5p": 0.24}}, "structure": {"cell": {"a": 5.606, "c": 4.025}, "sites": [["Pd", "2e", 0, 0.5, 0.5], ["Pd", "4j", 0.2519, 0.2519, 0], ["Ag", "1b", 0, 0, 0.5], ["Sb", "1d", 0.5, 0.5, 0.5]], "relaxed_in": "r²SCAN", "starting_structure": "a guess, made by putting other elements into another crystal's structure, and relaxing or resizing it with learned potentials"}, "ground_state": {"method": "r²SCAN", "program": "our DFT code", "energy_above_hull_meV_per_atom": 23, "magnetic_order": "none"}, "notes_on_the_results": {"notes": ["Within 1.5 eV of the Fermi level the density of states, per eV and atom and averaged over about 0.1 eV, is highest (2.63) at the lower end of that range. Within 1.5 eV of the Fermi level it is lowest (0.23) at the upper end of that range."]}, "run_times": {"this_property": ["Our DFT code, r²SCAN single point with density of states (8 atoms, 441 k-points, 2,304-point k-mesh for the density of states): 15 s on 16 vCPUs (AMD EPYC)."]}}